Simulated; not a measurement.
{"formula": "K3GdAt6", "space_group": "C2", "property": "relaxed structure and formation energy", "method": {"name": "r²SCAN+rVV10", "program": "our DFT code", "known_error": "On compounds with a large volume per atom in our tests, it missed measured formation enthalpies by 0.06 eV per atom and volumes by 1.7% on average."}, "notes": ["DFT took every step of the relaxation. No distortion of lower symmetry was looked for, except any that an order of spins or orbitals brings, so the crystal may be unstable against one.", "The values with spin–orbit coupling rest on a further run, with no atom moved and the spins started along c. All the others leave it out. In our tests on six compounds, our DFT code and VASP differed by 0.01 eV per atom on average in the coupling's effect on the formation energy.", "The hull is built from a list of measured and predicted phases of these elements, in the same method. Most of those were relaxed by a learned potential and then loosely by DFT, which in a few left the potential's cell as it was.", "A label such as K1 counts that element's sites, in the structure's order.", "Our list of phases has no other structure of this formula, so none was compared.", "Nearly all the compounds of At from which the hull is built are copies of like elements' compounds, so a missing competing phase is likelier than usual.", "Spin–orbit coupling, left out unless a result names it, is strong in At. In our r²SCAN tests it raised four astatides' formation energies by 0.2 eV per At atom, lowered KAtF₄'s by as much, and narrowed the astatides' gaps by up to 0.9 eV.", "Astatine has no stable isotope, so this crystal is radioactive.", "The gap in r²SCAN+rVV10 is typically 20 to 30% too narrow, by our tests.", "With spin–orbit coupling a gap in r²SCAN+rVV10 is usually too narrow, so it needn't be nearer the real one than the gap without.", "r²SCAN+rVV10 can choose the wrong magnetic order, or give one to a crystal that really has none."], "caution": "Some of these results are doubtful; see the notes after them.", "values": {"formation_energy_eV_per_atom": -1.39, "energy_above_hull_meV_per_atom": 39, "band_gap_eV": 2.31, "gap_is_direct": false, "least_direct_gap_eV": 2.39, "density_g_per_cm3": 5.2, "volume_Å3_per_atom": 49.03, "magnetic_order": "ferromagnetic", "kind_of_order_is_decided_in_this_method": false, "net_moment_μB_per_formula_unit": 7.0, "formation_energy_with_spin_orbit_eV_per_atom": -1.262, "band_gap_with_spin_orbit_eV": 1.48, "dimensions_of_bonding": 3, "is_polar": true, "nearest_neighbours_Å": {"Gd–At": 3.16, "K–At": 3.5}, "neighbours": {"K1 and K2": "6 At at 3.51 to 3.60 Å [KAt₆ octahedron, angles 79 to 95°]", "K3": "6 At (2 at 3.50, 2 at 3.53 and 2 at 3.54 Å) [KAt₆ octahedron, angles 79 to 98°]", "Gd": "6 At (4 at 3.16 and 2 at 3.17 Å) [GdAt₆ octahedron, angles 87 to 93°]", "At1, At2 and At3": "1 Gd at 3.16 to 3.17 Å and 3 K at 3.50 to 3.60 Å"}, "lowest_mixture_of_other_formulas": [{"formula": "K2GdAt5", "space_group": "Pnma", "share_of_atoms": 0.8, "formation_energy_eV_per_atom": -1.413, "structure_is_by_analogy": true}, {"formula": "KAt", "space_group": "Fm-3m", "share_of_atoms": 0.2, "formation_energy_eV_per_atom": -1.491, "structure_is_by_analogy": true}], "energy_above_that_mixture_meV_per_atom": 39}, "structure": {"cell": {"a": 8.611, "b": 14.728, "c": 8.3, "beta": 111.3}, "sites": [["K", "2a", 0, 0, 0], ["K", "2a", 0, 0.333, 0], ["K", "2b", 0, 0.8474, 0.5], ["Gd", "2a", 0, 0.6664, 0], ["At", "4c", 0.2128, 0.6636, 0.7592], ["At", "4c", 0.2401, 0.8146, 0.2429], ["At", "4c", 0.2337, 0.5185, 0.2477]], "relaxed_in": "r²SCAN+rVV10", "before_relaxation": {"source": "a guess, made by putting other elements into another crystal's structure, with its cell estimated from like compounds, by learned potentials and a fit to DFT's volumes", "space_group": "C2", "cell": {"a": 8.845, "b": 15.064, "c": 8.665, "beta": 110.62}, "sites": [["K", "2a", 0, 0, 0], ["K", "2a", 0, 0.3252, 0], ["K", "2b", 0, 0.8397, 0.5], ["Gd", "2a", 0, 0.6581, 0], ["At", "4c", 0.2119, 0.6633, 0.7764], ["At", "4c", 0.2187, 0.8078, 0.2237], ["At", "4c", 0.2268, 0.5104, 0.2228]]}}, "notes_on_the_results": {"notes": ["The formation energy is relative to bcc K, ferromagnetic hcp Gd and solid At₂ (a calculated form, as the solid has never been made).", "The relaxed crystal is itself among the listed phases, one built by analogy with a form of Na₃GdI₆.", "The magnetic order is undecided, since the lowest states are too close to rank with confidence. The spins lie 8.3 Å or more apart and hardly couple, so they would be paramagnetic at all but the lowest temperatures.", "The band gap runs from the top of the valence bands at Γ in the majority spin to the bottom of the conduction bands at the zone-boundary point k = (0.5, 0.5, −0.5) in the other. The least direct gap within one spin lies at Γ. Here k is in the reciprocal axes of the conventional cell."]}, "run_times": {"relaxation_and_ground_state": ["Our DFT code, r²SCAN+rVV10 single point, 5 runs (10 atoms, spin-polarised): from 2.2 min (24 k-points, light settings) to 4.9 min (3×3×3 k-mesh) on 4 vCPUs (Intel Xeon), summing to 15 min.", "Our DFT code, r²SCAN+rVV10 single point, 7 runs (spin-polarised, light settings): from 40 s (10 atoms, 36 k-points) to 1.8 min (20 atoms, 18 k-points) on 16 vCPUs (Intel Xeon), summing to 8.7 min.", "Our DFT code, r²SCAN+rVV10 relaxation, unconverged (10 atoms, 3×3×3 k-mesh, spin-polarised, 31 steps): 20 min on 16 vCPUs (Intel Xeon).", "Our DFT code, r²SCAN+rVV10 relaxation, 4 runs (spin-polarised, 2 steps): from 50 s (10 atoms, 3×3×3 k-mesh) to 8.8 min (20 atoms, 48 k-points) on 16 vCPUs (Intel Xeon), summing to 17 min.", "Our DFT code, r²SCAN+rVV10 single point with band energies, 3 runs (10 atoms, spin-polarised): from 1.9 min (18 k-points, bands at 15 k-points) to 4.2 min (96 k-points, bands at 76 k-points) on 16 vCPUs (Intel Xeon), summing to 9.3 min.", "Our DFT code, r²SCAN+rVV10+SOC single point with band energies, 2 runs (10 atoms, 18 k-points): 9.3 min (bands at 15 k-points) and 35 min (with a search for the band edges over many further k-points) on 16 vCPUs (Intel Xeon).", "Together these used 28 vCPU-hours."]}}